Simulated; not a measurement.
{"material": "Pm-3m HoTl(111) on Fd-3m Ge(111)", "family": "metals on semiconductors and insulators", "design": {"substrate": "Ge", "film": "HoTl", "fit": 1}, "method": "One abrupt interface between two stoichiometric slabs in vacuum, at 0 K, with the film strained to the substrate. Each crystal was relaxed beforehand in r²SCAN+rVV10 in VASP. The learned potential PET-MAD ranked its faces and endings, and with D3 chose the arrangement, and but for a ferromagnet set the film's thinning and inner displacements and each slab's far face, which DFT holds as they are. r²SCAN+rVV10 in our DFT code (PAW, 480 eV, dipole correction) relaxed up to 6 Å on each side of the interface, and the same atoms of each slab alone, for up to three pairs of endings. The values are those of the pair with the highest work of separation less what its two cuts cost in the potential. Band edges are those of the unstrained bulk crystals in HSE06, plus any spin–orbit shift from r²SCAN in VASP, lined up by the atoms' potentials in each slab's middle, and followed to the interface along any field there.", "check_against_measurements": {"summary": "The barriers were compared with published measurements on 249 pairs, whatever face was measured and with a pair's two barriers related by its measured gap, and were 0.45 eV off for electrons and 0.53 for holes (root mean square), with the largest misses on wide gaps. Their differences between two substrates under one metal beat predicting none, though for electrons only narrowly without the gaps of over 5 eV, but those between two metals on one substrate didn't: they were 0.44 eV off against 0.38, though 70% of those measured at 0.2 eV or more had the right sign. The works were compared with those of 62 pairs, mostly from liquid drops on ceramics or glass and then raised by 28% (the median by which the solid metals' calculated surface energies exceed their liquids' measured surface tensions), and were 0.76 J/m² too high on average, most of all on nitrides, SiC and diamond, and their differences were worse than predicting none (1.04 against 0.54 J/m²). The dipole is unchecked. Where two metals' barriers were calculated to differ by 0.65 eV or more, the measured difference was typically a third of that, so a ranking of metals is the calculation's, and may not hold in real contacts. The 25 electron barriers that were calculated at 0.6 eV or less, with 1.5 eV or more for holes, were 0.5 eV too low on average. About a fifth of the library was added after this comparison: most of its magnets, ordered alloys and semimetals, every crystal of over 24 atoms, and those with Pr, Nd or a noble gas. Eleven electron barriers with those metals, seven of them Cr's, were then 0.77 eV off, or 0.43 without Cr on BN, which was 2.2 eV too low. Three more were stopped unfinished.", "properties": {"electron barrier": {"bar": "missed, with an error in a change of substrate of 0.63 eV, against a bar of 0.40 and 1.31 for predicting no change", "least_change_taken_as_resolved": "0.65 eV"}, "hole barrier": {"bar": "missed, with an error in a change of substrate of 0.80 eV, against a bar of 0.40 and 1.71 for predicting no change", "least_change_taken_as_resolved": "0.8 eV"}}, "failed": {"a barrier's change between two metals on one substrate": "an error of 0.44 eV, against a bar of 0.40 and 0.38 for predicting no change", "work of separation": "an error in a change of 1.04 J/m², against a bar of 0.45 and 0.54 for predicting no change"}}, "warnings": ["The 4f electrons of Ho are held in the core, as for a trivalent atom.", "Nothing tests whether the two crystals would react, or whether this interface could be grown. Other faces, endings or oxygen contents can give very different values."], "caution": "Some of these results are doubtful; see the notes after them.", "substrate": {"formula": "Ge", "space_group": "Fd-3m", "lattice_lengths_A": [5.658, 5.658, 5.658], "face": "(111)", "cells_in_the_ending": 1, "outer_planes_before_relaxing": "Ge, Ge at 0.8 Å", "hse06_gap_eV": 0.67, "spin_orbit_coupling_included": true, "bare_ionisation_energy_eV": 4.72, "bare_electron_affinity_eV": 4.05}, "film": {"formula": "HoTl", "space_group": "Pm-3m", "lattice_lengths_A": [3.731, 3.731, 3.731], "face": "(111)", "cells_in_the_ending": 1, "outer_planes_before_relaxing": "Ho, Tl at 1.1 Å, Ho at 2.2 Å", "bare_work_function_eV": 2.98}, "fit": "4 cells of HoTl(111) on 7 of Ge(111), with [01-1] along [2-31], in 97.0 Å² and 153 atoms; the film is strained by +0.3% and +0.3% in the plane and +0.1% along its normal", "values": {"electron_barrier_eV": 0.45, "hole_barrier_eV": 0.22, "work_of_separation_J_per_m2": 2.05, "shortest_distance_across_A": 2.78, "interface_dipole_eV": -1.52}, "standard_errors": {}, "definitions": {"electron_barrier_eV": "The substrate's conduction edge less the Fermi level.", "hole_barrier_eV": "The Fermi level less the substrate's valence edge.", "work_of_separation_J_per_m2": "The energy to part the interface into two relaxed slabs, with the film still strained.", "shortest_distance_across_A": "The shortest distance between an atom of the substrate and one of the film.", "interface_dipole_eV": "How far joining raises the film's levels against the substrate's, from where a common vacuum level puts them."}, "search": ["the learned potential PET-MAD, with D3's dispersion, relaxed 32 placings of 2 pairs of endings, and has a work of separation of 1.95 J/m² for this one", "Ge ends, before relaxing and in one cell of its face, in Ge, Ge at 0.8 Å", "HoTl ends, before relaxing and in one cell of its face, in Ho, Tl at 1.1 Å, Ho at 2.2 Å", "the potential has no spin, and was given Y in place of Ho"], "other_endings": ["in the same DFT with HoTl ending in Tl, Ho at 1.1 Å, Tl at 2.2 Å, which ranks 0.23 J/m² behind: electron barrier 0.72 eV, hole barrier −0.05 eV, dipole −0.59 eV and work of separation 1.82 J/m²"], "bonding": "shortest distance across 2.78 Å (Ho–Ge, the film's atom first); contacts within 1.17 times their covalent radii and 0.7 Å of both atoms' shortest: Ho–Ge 18.6 per nm² at 2.78–3.38 Å", "structure": {"cell_A": [[-2.0, 10.394, 0.0], [-8.002, -6.93, 0.0], [0.0, 0.0, 50.4]], "symbols": "Ge Ge Ge Ge Ge Ge Ge Ge Ge Ge Ge Ge Ge Ge H Ge Ge Ge Ge Ge Ge Ge Ge Ge Ge Ge Ge Ge Ge H Ge Ge Ge Ge Ge Ge Ge Ge Ge Ge Ge Ge Ge Ge H Ge Ge Ge Ge Ge Ge Ge Ge Ge Ge Ge Ge Ge Ge H Ge Ge Ge Ge Ge Ge Ge Ge Ge Ge Ge Ge Ge Ge H Ge Ge Ge Ge Ge Ge Ge Ge Ge Ge Ge Ge Ge Ge H Ge Ge Ge Ge Ge Ge Ge Ge Ge Ge Ge Ge Ge Ge H Tl Ho Tl Ho Tl Ho Tl Ho Tl Ho Tl Ho Tl Ho Tl Ho Tl Ho Tl Ho Tl Ho Tl Ho Tl Ho Tl Ho Tl Ho Tl Ho Tl Ho Tl Ho Tl Ho Tl Ho Tl Ho Tl Ho Tl Ho Tl Ho", "substrate_atoms": 105, "positions_from_the_learned_potential_A": [[-3.99, -2.31, 8.8], [-5.99, -1.15, 9.57], [-5.99, -1.15, 12.02], [-5.99, -3.46, 12.84], [-6.0, -3.46, 15.29], [-4.0, -2.31, 16.11], [-4.0, -2.31, 18.56], [-6.0, -1.15, 19.37], [-6.0, -1.15, 21.82], [-6.0, -3.46, 22.64], [-5.99, -3.43, 25.09], [-4.01, -2.27, 25.97], [-4.01, -2.29, 28.44], [-6.11, -1.23, 29.38], [-3.99, -2.31, 7.25], [-5.99, 1.16, 8.8], [-7.99, 2.31, 9.57], [-7.99, 2.31, 12.02], [-7.99, 0.0, 12.84], [-8.0, -0.0, 15.29], [-6.0, 1.15, 16.11], [-6.0, 1.15, 18.56], [-8.0, 2.31, 19.37], [-8.0, 2.31, 21.82], [-8.0, -0.0, 22.64], [-7.99, 0.01, 25.1], [-5.98, 1.13, 25.96], [-6.0, 1.14, 28.44], [-7.89, 2.46, 29.27], [-5.99, 1.16, 7.25], [-1.99, 1.16, 8.8], [-3.99, 2.31, 9.57], [-3.99, 2.31, 12.02], [-3.99, 0.0, 12.84], [-4.0, -0.0, 15.29], [-2.0, 1.15, 16.11], [-2.0, 1.15, 18.56], [-4.0, 2.31, 19.37], [-4.0, 2.31, 21.82], [-4.0, -0.0, 22.64], [-4.01, -0.0, 25.08], [-2.04, 1.14, 25.96], [-2.03, 1.15, 28.43], [-4.03, 2.44, 29.38], [-1.99, 1.16, 7.25], [-3.99, 4.62, 8.8], [-5.99, 5.78, 9.57], [-5.99, 5.78, 12.02], [-5.99, 3.47, 12.84], [-6.0, 3.46, 15.29], [-4.0, 4.62, 16.11], [-4.0, 4.62, 18.56], [-6.0, 5.77, 19.37], [-6.0, 5.77, 21.82], [-6.0, 3.46, 22.64], [-5.99, 3.43, 25.09], [-4.01, 4.63, 25.9], [-4.07, 4.71, 28.35], [-6.21, 5.81, 29.27], [-3.99, 4.62, 7.25], [-7.99, 4.62, 8.8], [-7.99, -4.62, 9.57], [-7.99, -4.62, 12.02], [-10.0, 3.47, 12.84], [0.0, 0.0, 15.29], [-8.0, 4.62, 16.11], [-8.0, 4.62, 18.56], [-8.0, -4.62, 19.37], [-8.0, -4.62, 21.82], [0.0, 0.0, 22.64], [-0.04, 0.0, 25.09], [-8.01, 4.62, 25.78], [-8.01, 4.62, 28.17], [-7.95, -4.8, 29.25], [-7.99, 4.62, 7.25], [-7.99, -2.31, 8.8], [-1.99, 5.78, 9.57], [-1.99, 5.78, 12.02], [-1.99, 3.47, 12.84], [-2.0, 3.46, 15.29], [-8.0, -2.31, 16.11], [-8.0, -2.31, 18.56], [-2.0, 5.77, 19.37], [-2.0, 5.77, 21.82], [-2.0, 3.46, 22.64], [-2.01, 3.44, 25.11], [-8.02, -2.31, 25.91], [-8.07, -2.39, 28.35], [-2.02, 5.77, 29.42], [-7.99, -2.31, 7.25], [-1.99, 8.09, 8.8], [-1.99, -1.15, 9.57], [-1.99, -1.15, 12.02], [-3.99, 6.93, 12.84], [-4.0, 6.93, 15.29], [-2.0, 8.08, 16.11], [-2.0, 8.08, 18.56], [-2.0, -1.15, 19.37], [-2.0, -1.15, 21.82], [-4.0, 6.93, 22.64], [-4.03, 6.94, 25.11], [-2.0, 8.08, 25.9], [-1.91, 8.08, 28.35], [-1.89, -1.2, 29.38], [-1.99, 8.09, 7.25], [-5.04, -2.91, 43.15], [-4.04, 8.06, 42.18], [-8.04, -3.5, 41.31], [-5.03, -2.92, 39.96], [-4.03, 8.06, 38.9], [-8.03, -3.49, 37.79], [-5.03, -2.91, 36.71], [-4.05, 8.11, 35.58], [-8.0, -3.6, 34.54], [-5.14, -3.08, 33.24], [-4.28, 8.08, 32.31], [-4.43, 5.11, 31.3], [-2.04, 5.75, 43.15], [-7.04, -0.61, 42.18], [-5.04, 5.17, 41.31], [-2.03, 5.74, 39.96], [-7.03, -0.6, 38.9], [-5.03, 5.17, 37.79], [-2.03, 5.75, 36.71], [-6.98, -0.62, 35.57], [-5.14, 5.21, 34.53], [-2.03, 5.76, 33.7], [-6.88, -0.4, 32.29], [-8.3, -2.96, 31.31], [-6.04, 2.29, 43.15], [-3.03, 2.86, 42.18], [-9.04, 1.7, 41.31], [-6.04, 2.28, 39.96], [-3.03, 2.86, 38.9], [-9.03, 1.71, 37.79], [-6.03, 2.28, 36.71], [-3.08, 2.82, 35.57], [-8.95, 1.78, 34.54], [-6.14, 2.46, 33.26], [-2.92, 2.64, 32.33], [-4.01, -0.0, 30.93], [-1.04, 0.55, 43.15], [-8.04, 4.59, 42.18], [-4.04, -0.03, 41.31], [-1.03, 0.55, 39.96], [-8.03, 4.6, 38.9], [-4.03, -0.03, 37.79], [-1.03, 0.55, 36.71], [-8.03, 4.59, 35.68], [-4.05, -0.03, 34.39], [-0.85, 0.53, 33.29], [-8.07, 4.6, 31.78], [-9.37, 1.24, 31.3]], "relaxed_positions_A": [[-3.99, -2.31, 8.8], [-5.99, -1.15, 9.57], [-5.99, -1.15, 12.02], [-5.99, -3.46, 12.84], [-6.0, -3.46, 15.29], [-4.0, -2.31, 16.11], [-4.0, -2.31, 18.56], [-6.0, -1.15, 19.37], [-6.0, -1.15, 21.82], [-6.0, -3.46, 22.64], [-5.98, -3.45, 25.09], [-4.0, -2.28, 25.96], [-4.0, -2.3, 28.43], [-6.1, -1.24, 29.37], [-3.99, -2.31, 7.25], [-5.99, 1.16, 8.8], [-7.99, 2.31, 9.57], [-7.99, 2.31, 12.02], [-7.99, 0.0, 12.84], [-8.0, 0.0, 15.29], [-6.0, 1.15, 16.11], [-6.0, 1.15, 18.56], [-8.0, 2.31, 19.37], [-8.0, 2.31, 21.82], [-8.0, 0.0, 22.64], [-7.98, 0.0, 25.11], [-5.98, 1.13, 25.97], [-6.0, 1.13, 28.44], [-7.88, 2.45, 29.3], [-5.99, 1.16, 7.25], [-1.99, 1.16, 8.8], [-3.99, 2.31, 9.57], [-3.99, 2.31, 12.02], [-3.99, 0.0, 12.84], [-4.0, 0.0, 15.29], [-2.0, 1.15, 16.11], [-2.0, 1.15, 18.56], [-4.0, 2.31, 19.37], [-4.0, 2.31, 21.82], [-4.0, 0.0, 22.64], [-4.01, -0.0, 25.09], [-2.04, 1.14, 25.97], [-2.03, 1.15, 28.44], [-4.03, 2.42, 29.37], [-1.99, 1.16, 7.25], [-3.99, 4.62, 8.8], [-5.99, 5.78, 9.57], [-5.99, 5.78, 12.02], [-5.99, 3.47, 12.84], [-6.0, 3.46, 15.29], [-4.0, 4.62, 16.11], [-4.0, 4.62, 18.56], [-6.0, 5.77, 19.37], [-6.0, 5.77, 21.82], [-6.0, 3.46, 22.64], [-6.01, 3.43, 25.09], [-4.02, 4.62, 25.88], [-4.09, 4.7, 28.32], [-6.21, 5.82, 29.31], [-3.99, 4.62, 7.25], [-7.99, 4.62, 8.8], [-7.99, -4.62, 9.57], [-7.99, -4.62, 12.02], [-10.0, 3.47, 12.84], [0.0, 0.0, 15.29], [-8.0, 4.62, 16.11], [-8.0, 4.62, 18.56], [-8.0, -4.62, 19.37], [-8.0, -4.62, 21.82], [0.0, 0.0, 22.64], [-0.03, 0.01, 25.09], [-8.01, 4.62, 25.81], [-8.01, 4.62, 28.21], [-7.96, -4.82, 29.31], [-7.99, 4.62, 7.25], [-7.99, -2.31, 8.8], [-1.99, 5.78, 9.57], [-1.99, 5.78, 12.02], [-1.99, 3.47, 12.84], [-2.0, 3.46, 15.29], [-8.0, -2.31, 16.11], [-8.0, -2.31, 18.56], [-2.0, 5.77, 19.37], [-2.0, 5.77, 21.82], [-2.0, 3.46, 22.64], [-2.01, 3.44, 25.11], [-8.0, -2.33, 25.88], [-8.05, -2.41, 28.32], [-2.01, 5.76, 29.3], [-7.99, -2.31, 7.25], [-1.99, 8.09, 8.8], [-1.99, -1.15, 9.57], [-1.99, -1.15, 12.02], [-3.99, 6.93, 12.84], [-4.0, 6.93, 15.29], [-2.0, 8.08, 16.11], [-2.0, 8.08, 18.56], [-2.0, -1.15, 19.37], [-2.0, -1.15, 21.82], [-4.0, 6.93, 22.64], [-4.03, 6.94, 25.1], [-2.0, 8.09, 25.88], [-1.91, 8.09, 28.32], [-1.91, -1.21, 29.38], [-1.99, 8.09, 7.25], [-5.03, -2.9, 43.05], [-4.03, 8.07, 42.08], [-8.03, -3.49, 41.21], [-5.03, -2.91, 39.85], [-4.03, 8.07, 38.8], [-8.03, -3.48, 37.69], [-5.03, -2.9, 36.61], [-4.04, 8.13, 35.54], [-8.03, -3.59, 34.43], [-5.12, -3.06, 33.24], [-4.28, 8.07, 32.3], [-4.31, 5.17, 31.24], [-2.03, 5.76, 43.05], [-7.03, -0.6, 42.08], [-5.03, 5.18, 41.21], [-2.03, 5.75, 39.85], [-7.03, -0.59, 38.8], [-5.03, 5.18, 37.69], [-2.02, 5.76, 36.61], [-6.97, -0.62, 35.54], [-5.11, 5.2, 34.44], [-2.03, 5.77, 33.66], [-6.9, -0.38, 32.33], [-8.37, -2.84, 31.22], [-6.03, 2.3, 43.05], [-3.03, 2.87, 42.08], [-9.03, 1.71, 41.21], [-6.03, 2.29, 39.85], [-3.03, 2.87, 38.8], [-9.03, 1.72, 37.69], [-6.03, 2.29, 36.61], [-3.06, 2.83, 35.54], [-8.96, 1.75, 34.45], [-6.11, 2.44, 33.25], [-2.87, 2.67, 32.31], [-4.02, 0.0, 30.91], [-1.03, 0.56, 43.05], [-8.03, 4.6, 42.08], [-4.03, -0.02, 41.21], [-1.03, 0.56, 39.85], [-8.03, 4.61, 38.8], [-4.03, -0.02, 37.69], [-1.02, 0.56, 36.61], [-8.03, 4.61, 35.62], [-4.02, -0.02, 34.38], [-0.85, 0.54, 33.23], [-8.02, 4.59, 31.88], [-9.39, 1.1, 31.22]], "largest_force_eV_per_A": 0.045}, "notes_on_the_results": {"known_limit": "Against measurements of liquid metals on crystals with a gap, this method's works of separation did worse than predicting no change. They are those of ideal, clean faces, and can be many times the measured ones, above all on diamond, SiC and nitrides. Where our DFT code holds a lanthanide's 4f shell in the core, it uses pslibrary's PAW files with an added f projector. That projector was set by agreement with VASP, so a repeat in VASP isn't wholly independent. Where a line on other endings gives only their values, their warnings weren't printed. Such an ending may have a field, charge in its bands, next to no gap or rearranged atoms, as about half of those in a test of junctions did. Our DFT code often warns that a k-mesh, which is shifted off Γ, lacks the crystal's symmetry. For 107 bulk crystals with that warning, the HSE06 gaps were within 0.1 eV of VASP's. Its effect on the slabs is untested. A slab of diamond, Si, Ge or a Si–Ge alloy has its far face, away from the interface, capped with hydrogen, which the counts of atoms include.", "warnings": ["Alone, the slab of Ge has states deep in its gap, as a face that isn't fully reconstructed does. Its bare levels, the dipole and the work may therefore be far from a real surface's."]}, "run_times": ["structure search with the learned potential PET-MAD and D3 (153 atoms): 253 s on 16 vCPUs (AMD EPYC).", "r²SCAN+rVV10 potentials and edges of a bulk crystal in our DFT code (2 atoms): 3 s on 16 vCPUs (AMD EPYC).", "HSE06 band edges of a bulk crystal in our DFT code (2 atoms): 4 s on 16 vCPUs (AMD EPYC).", "r²SCAN+rVV10 relaxation of a slab in our DFT code, 5 runs (48 to 153 atoms): 60 to 422 s each on 16 vCPUs (AMD EPYC, Intel Xeon).", "r²SCAN+rVV10 single point of a slab in our DFT code, 2 runs (153 atoms): 310 to 554 s each on 60 vCPUs (AMD EPYC).", "r²SCAN+rVV10 single point of a slab in our DFT code, 3 runs (48 to 105 atoms): 56 to 195 s each on 16 vCPUs (AMD EPYC, Intel Xeon)."]}